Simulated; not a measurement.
{"title": "Diffusion of Pd through IrO₂, as an interstitial", "series": ["Guests in IrO₂, between the sites", "Pd in conducting borides, oxides and phosphides, between the sites"], "method": "Plane-wave PAW DFT in our DFT code, in a neutral periodic cell of the ideal crystal, of fixed size, at 0 K, with no zero-point energy or spin–orbit coupling. The learned potential PET-MAD-S 1.6 proposed starting structures, and gives none of the values. r²SCAN relaxed them with quicker settings: a 2×2×2 k-mesh, a smearing of 0.2 eV, coarser grids, larger cores for a host's late metals, and plane waves that fade out around 390 eV. r²SCAN's energies are single points at those structures, on a 5×5×5 mesh (interpolated from a coarser one) with that cutoff at 570 eV and a search for lower electronic and magnetic states, and are extrapolated from a smearing of 0.1 eV to none. PBEsol, RPBE and optB86b-vdW gave single points on the coarse mesh, with spin only where r²SCAN has moments and with those structures stretched to each one's own lattice, and take r²SCAN's correction for the mesh.", "search": "The potential found 7 forms and tried 41 paths between them. r²SCAN then made 14 relaxations, screened the saddles that could matter by single points, and made 7 climbing-image elastic bands, from bent starts. No saddle's vibrations were calculated. The search lets the guest push out a host atom that stays near, but adds no other defect to the ideal crystal. This is diffusion through the perfect lattice, while in a real film grain boundaries are often much faster.", "definitions": "The migration barrier is the highest saddle of the lowest path found on which the guest can travel without end, over the defect's lowest form. The highest saddle over the guest's own element is the solution energy plus the barrier. The guest comes from face-centred cubic Pd. A relaxation volume is by how much the defect would swell the crystal at a fixed shape (which the bulk modulus also assumes), and directions are on the conventional cell's three axes.", "known_errors": "Interstitials' barriers in compounds haven't been checked against measurements. In tests, a final mesh 1.6 times as dense moved 9 barriers by 0.01 eV on average (0.4% of their size, and 0.03 eV at most), and 21 vacancies' formation energies by 0.03 eV on average (1.4% of their size, and 0.13 eV at most). Cells of twice the size moved 14 barriers by 0.09 eV on average (3.0% of their size, and 0.39 eV at most), and 12 vacancies' formation energies by 0.07 eV on average (2.3% of their size, and 0.29 eV at most). VASP in our DFT code's place moved 7 barriers by 0.01 eV on average (0.3% of their size, and 0.02 eV at most), and 4 vacancies' formation energies by 0.01 eV on average (0.3% of their size, and 0.02 eV at most). The search can miss a lower path or form. Of 53 routes that a test searched again, twice as hard and with other potentials, 4 ended with a saddle or a resting form over 0.1 eV lower, and 2 with one that much higher, by up to 23% of the barrier. ", "host": {"name": "IrO₂", "structure": "rutile", "space_group": "P4_2/mnm (136)", "r²SCAN lattice constants, Å": [4.488, 4.488, 3.161], "r²SCAN bulk modulus, GPa": 305, "supercell": "144 sites, at least 12.69 Å from their images", "formation energy, eV per atom": {"r²SCAN": -0.95, "PBEsol": -0.88, "RPBE": -0.61, "optB86b-vdW": -0.95}, "r²SCAN mean Bader charges, e": {"Ir": 1.86, "O": -0.93}, "r²SCAN chemical potentials, in eV from the pure elements'": {"Ir-rich": {"Ir": 0.0, "O": -1.43}, "O-rich": {"Ir": -2.86, "O": 0.0}}}, "values": {"migration barrier, eV": {"r²SCAN": 0.18, "PBEsol": 0.13, "RPBE": 0.16, "optB86b-vdW": 0.12}, "solution energy, eV": {"r²SCAN": 5.26, "PBEsol": 5.37, "RPBE": 5.26, "optB86b-vdW": 5.22}, "highest saddle over the guest's own element, eV": {"r²SCAN": 5.43, "PBEsol": 5.5, "RPBE": 5.42, "optB86b-vdW": 5.34}, "directions": "That barrier is for travel along [0 0 1] or any equivalent.", "migration barrier in all three dimensions, eV": {"r²SCAN": 2.0, "PBEsol": 2.01, "RPBE": 1.69, "optB86b-vdW": 1.95}, "agreement": "r²SCAN, PBEsol, RPBE and optB86b-vdW put the migration barrier from 0.12 to 0.18 eV, a spread of 33% of r²SCAN's value."}, "rates": {"about": "Each is log₁₀ of a rate in s⁻¹, as ν exp(−E/kT) with that functional's energy. ν is 3.5 THz, the frequency in a sine-shaped well of the limiting hop's r²SCAN height, length and mass. That leaves out the entropy and the number of equivalent hops, which can add two or more decades, and an error of 0.1 eV is 0.75 decades at 400 °C. Where the barrier is under a few kT, this law doesn't hold.", "one interstitial's passages over the highest saddle": {"100 °C": {"r²SCAN": 10.2, "PBEsol": 10.8, "RPBE": 10.4, "optB86b-vdW": 10.9}, "400 °C": {"r²SCAN": 11.2, "PBEsol": 11.6, "RPBE": 11.4, "optB86b-vdW": 11.6}, "800 °C": {"r²SCAN": 11.7, "PBEsol": 11.9, "RPBE": 11.8, "optB86b-vdW": 12.0}}}, "the lowest form, in r²SCAN": {"form": "The guest lies off the sites, 1.63 Å from the nearest.", "guest's nearest atoms' distances, Å": {"O": [1.95, 1.95, 2.45, 2.45, 2.45, 2.45], "Ir": [2.43, 2.43]}, "guest's Bader charge, e": 0.73, "guest's Bader volume, Å³": 12.1, "guest's moment, μB": 0.0, "relaxation volume, Å³": 12.7, "atoms around the guest (x y z from it, Å)": "O -1.60 -1.10 0.00; O 1.60 1.10 0.00; Ir -0.05 2.43 0.00; Ir 0.05 -2.43 0.00; O -0.99 1.55 1.61; O 0.99 -1.56 -1.61; O -0.99 1.56 -1.61; O 0.99 -1.56 1.61; Ir 2.30 0.02 1.60; Ir 2.30 0.02 -1.60; Ir -2.30 -0.02 -1.60; Ir -2.30 -0.02 1.60; O 3.15 -0.83 0.00; O -3.15 0.83 0.00"}, "the highest saddle, in r²SCAN": {"on a hop in which": "the guest moves 0.79 Å", "guest's nearest atoms' distances, Å": {"O": [2.02, 2.02, 2.27, 2.27], "Ir": [2.45, 2.45, 2.62, 2.62]}, "guest's Bader charge, e": 0.66, "guest's Bader volume, Å³": 12.3, "guest's moment, μB": 0.0, "relaxation volume, Å³": 12.2, "atoms around the guest (x y z from it, Å)": "O 1.63 1.12 -0.44; O -1.63 -1.12 -0.44; O 1.05 -1.60 1.22; O -1.05 1.60 1.22; Ir -0.03 2.41 -0.44; Ir 0.03 -2.41 -0.44; Ir 2.33 0.02 1.20; Ir -2.33 -0.02 1.20; O 0.93 -1.48 -2.02; O -0.93 1.48 -2.02; Ir 2.28 0.02 -2.01; Ir -2.29 -0.02 -2.01; O 1.38 0.87 2.75; O -1.38 -0.87 2.75; O 3.15 -0.83 -0.41; O -3.15 0.83 -0.41; O 0.84 3.17 1.18; O -0.84 -3.17 1.18"}, "path": {"about": "Energies here are r²SCAN's with the quicker settings, over form A, which is the lowest with the final ones. These hops can be repeated without end, and each round advances the guest by 1.58 Å along [0 0 1] on average.", "forms": {"A": {"energy, eV": 0.0, "form": "The guest lies off the sites, 1.63 Å from the nearest."}, "B": {"energy, eV": 0.03, "form": "The guest lies off the sites, 1.81 Å from the nearest."}}, "hops": [{"from": "A", "to": "B", "in which": "the guest moves 0.79 Å", "top, eV": 0.17}, {"from": "B", "to": "A", "in which": "the guest moves 0.79 Å", "top, eV": 0.17}]}, "run_times": ["r²SCAN relaxation of the perfect supercell, in our DFT code (144 atoms): 59 s on 16 vCPUs (AMD EPYC).", "r²SCAN single points at the full cutoff, on the fine mesh with a search for lower electronic states, and on the coarse mesh, in our DFT code (144 atoms): 539 s on 32 vCPUs (AMD EPYC).", "single points in PBEsol, RPBE, optB86b-vdW, in our DFT code (144 atoms): 159 s on 8 vCPUs (AMD EPYC).", "relaxations of a reference crystal or molecule in each functional, in our DFT code, 8 runs (1 to 6 atoms): 6 to 46 s each on 8 vCPUs (AMD EPYC, Intel Xeon 6975P-C).", "a search for forms and paths with the learned potential PET-MAD-S 1.6, which only proposes structures (145 atoms): 2,506 s on 8 vCPUs (AMD EPYC).", "a stretch of the search for the lowest path, which is many r²SCAN relaxations and elastic bands, in our DFT code (145 atoms): 283 s on one H100.", "r²SCAN single points at the full cutoff, on the fine mesh with a search for lower electronic states, and on the coarse mesh, in our DFT code, 4 runs (145 atoms): 57 to 113 s each on one H100.", "single points in PBEsol, RPBE, optB86b-vdW, in our DFT code (145 atoms): 36 s on one H100."]}